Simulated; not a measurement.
{"material": "Fm-3m Ir(111) on I-42d SiO₂(100)", "family": "metals on semiconductors and insulators", "design": {"substrate": "SiO2 I-42d", "film": "Ir", "fit": 1}, "method": "One abrupt interface between two stoichiometric slabs in vacuum, at 0 K, with the film strained to the substrate. Indices are on the axes of each space group's standard setting. Each crystal was relaxed beforehand in r²SCAN+rVV10 in VASP. The learned potential PET-MAD ranked its faces and endings, and with D3 chose the arrangement, and but for magnetic metals and some other magnets set the film's thinning and inner displacements and each slab's far face, which DFT holds as they are. r²SCAN+rVV10 in our DFT code (PAW, 480 eV, dipole correction) relaxed up to 6 Å on each side of the interface, and the same atoms of each slab alone, for up to three pairs of endings. The values are those of the pair with the highest work of separation less the cost of its two cuts, which is the potential's less what the bare slabs gain in DFT. That pair's bare substrate is then looked up in a table, made once beforehand, of the slabs that this library's calculations relaxed for the same cut of that face. The lowest in the same cell and on the same k-mesh is taken, unless one on another mesh, or in a smaller cell that tiles this one, is clearly lower. Any with more paired anions is passed over. The table's slab is run as it stands, in this cell and on this k-mesh, and here it's 1.07 J/m² lower than the search's own. So the work of separation, the substrate's bare levels and the dipole are that slab's. The bare film is the search's own, and may not be its lowest. The field that carries the joined cell's band edges to the interface is still fitted with the search's own slab. Band edges are those of the unstrained bulk crystals in HSE06, plus any spin–orbit shift, lined up by the atoms' potentials in each slab's middle, and followed to the interface along any field there.", "check_against_measurements": {"summary": "The barriers were compared with published measurements on 249 pairs, whatever face was measured and with a pair's two barriers related by its measured gap, and were 0.45 eV off for electrons and 0.53 for holes (root mean square), with the largest misses on wide gaps. Their differences between two substrates under one metal beat predicting none, though for electrons only narrowly without the gaps of over 5 eV, but those between two metals on one substrate didn't: they were 0.44 eV off against 0.38, though 70% of those measured at 0.2 eV or more had the right sign. The works were compared with those of 62 pairs, mostly from liquid drops on ceramics or glass and then raised by 28% (the median by which the solid metals' calculated surface energies exceed their liquids' measured surface tensions), and were 0.76 J/m² too high on average, most of all on nitrides, SiC and diamond, and their differences were worse than predicting none (1.04 against 0.54 J/m²). The dipole is unchecked. Where two metals' barriers were calculated to differ by 0.65 eV or more, the measured difference was typically a third of that, so a ranking of metals is the calculation's, and may not hold in real contacts. The 25 electron barriers that were calculated at 0.6 eV or less, with 1.5 eV or more for holes, were 0.5 eV too low on average. About a fifth of the library was added after this comparison: most of its magnets, ordered alloys and semimetals, every crystal of over 24 atoms, and those with Pr, Nd or a noble gas. Eleven electron barriers with those metals, seven of them Cr's, were then 0.77 eV off, or 0.43 without Cr on BN, which was 2.2 eV too low. Three more were stopped unfinished.", "properties": {"electron barrier": {"bar": "missed, with an error in a change of substrate of 0.63 eV, against a bar of 0.40 and 1.31 for predicting no change", "least_change_taken_as_resolved": "0.65 eV"}, "hole barrier": {"bar": "missed, with an error in a change of substrate of 0.80 eV, against a bar of 0.40 and 1.71 for predicting no change", "least_change_taken_as_resolved": "0.8 eV"}}, "failed": {"a barrier's change between two metals on one substrate": "an error of 0.44 eV, against a bar of 0.40 and 0.38 for predicting no change", "work of separation": "an error in a change of 1.04 J/m², against a bar of 0.45 and 0.54 for predicting no change"}}, "known_limit": "Against measurements of liquid metals on crystals with a gap, this method's works of separation did worse than predicting no change. They are those of ideal, clean faces, and can be many times the measured ones, above all on diamond, SiC and nitrides. Our DFT code often warns that a k-mesh, which is shifted off Γ, lacks the crystal's symmetry. For 107 bulk crystals with that warning, the HSE06 gaps were within 0.1 eV of VASP's. Its effect on the slabs is untested.", "warnings": ["Nothing tests how far the two crystals would react in time, or whether this interface could be grown. Other faces, endings or oxygen contents can give very different values."], "caution": "Some of these results are doubtful; see the notes after them.", "substrate": {"formula": "SiO2", "space_group": "I-42d", "lattice_lengths_A": [4.886, 4.886, 7.298], "face": "(100)", "cells_in_the_ending": 1, "outer_planes_before_relaxing": "O, O at 0.7 Å, Si₂ at 1.2 Å, O at 1.7 Å (the cut goes through a plane of O₂, and leaves it partly filled, with O)", "on_the_relaxed_bare_face": "each element's outermost atom lies at a depth of 0.0 Å for O and 1.0 Å for Si", "hse06_gap_eV": 7.83, "r2scan_rvv10_gap_without_spin_orbit_coupling_eV": 6.53, "spin_orbit_coupling_included": false, "bare_ionisation_energy_eV": 9.79, "bare_electron_affinity_eV": 1.96}, "film": {"formula": "Ir", "space_group": "Fm-3m", "lattice_lengths_A": [3.833, 3.833, 3.833], "face": "(111)", "cells_in_the_ending": 1, "outer_planes_before_relaxing": "Ir, Ir at 2.2 Å", "note": "The lattice lengths are the unstrained crystal's, and the bare levels the strained film's.", "bare_work_function_eV": 5.61}, "fit": "11 cells of Ir(111) on 2 of SiO₂(100), with [2-31] along [001], in 71.3 Å² and 162 atoms; the film is strained by +3.8% and −1.8% in the plane and −0.4% along its normal", "values": {"electron_barrier_eV": 3.77, "hole_barrier_eV": 4.05, "work_of_separation_J_per_m2": 0.91, "shortest_distance_across_A": 2.08, "interface_dipole_eV": -0.12}, "standard_errors": {}, "definitions": {"electron_barrier_eV": "The substrate's conduction edge less the Fermi level.", "hole_barrier_eV": "The Fermi level less the substrate's valence edge.", "work_of_separation_J_per_m2": "The energy to part the interface into two relaxed slabs, with the film still strained.", "shortest_distance_across_A": "The shortest distance between an atom of the substrate and one of the film.", "interface_dipole_eV": "How far joining raises the film's levels against the substrate's, from where a common vacuum level puts them."}, "search": ["the learned potential PET-MAD, with D3's dispersion, relaxed 32 placings, and has a work of separation of 1.91 J/m² for this one, against its own bare slabs", "SiO₂ ends, before relaxing and in one cell of its face, in O, O at 0.7 Å, Si₂ at 1.2 Å, O at 1.7 Å (the cut goes through a plane of O₂, and leaves it partly filled, with O)"], "other_endings": [], "bonding": "shortest distance across 2.08 Å (Ir–O, the film's atom first); contacts within 1.17 times their covalent radii and 0.7 Å of both atoms' shortest: Ir–O 8.4 per nm² at 2.08–2.41 Å, Ir–Si 4.2 per nm² at 2.34–2.89 Å", "structure": {"cell_A": [[0.0, 7.298, 0.0], [-9.771, 0.0, 0.0], [0.0, 0.0, 46.08]], "symbols": "O O Si Si O O O O Si Si O O O O Si Si O O O O Si Si O O O O Si Si O O O O Si Si O O O O Si Si O O O O Si Si O O O O Si Si O O O O Si Si O O O O Si Si O O O O Si Si O O O O Si Si O O O O Si Si O O O O Si Si O O O O Si Si O O Ir Ir Ir Ir Ir Ir Ir Ir Ir Ir Ir Ir Ir Ir Ir Ir Ir Ir Ir Ir Ir Ir Ir Ir Ir Ir Ir Ir Ir Ir Ir Ir Ir Ir Ir Ir Ir Ir Ir Ir Ir Ir Ir Ir Ir Ir Ir Ir Ir Ir Ir Ir Ir Ir Ir Ir Ir Ir Ir Ir Ir Ir Ir Ir Ir Ir", "substrate_atoms": 96, "positions_from_the_learned_potential_A": [[-0.8, 0.76, 7.09], [-3.82, 2.74, 7.77], [-5.05, 1.63, 8.15], [-2.72, 3.28, 8.73], [-1.26, 2.75, 8.88], [-3.02, 4.59, 9.55], [-4.34, 1.02, 9.53], [-1.14, 6.36, 10.21], [-2.4, 5.53, 10.76], [-9.73, 0.05, 10.72], [-3.59, 6.47, 11.25], [-0.53, 0.91, 11.96], [-1.92, 4.55, 11.95], [-3.66, 2.74, 12.66], [-0.0, 1.82, 13.18], [-2.44, 3.65, 13.18], [-1.22, 2.74, 13.71], [-2.97, 4.56, 14.4], [-4.36, 0.91, 14.4], [-1.22, 6.39, 15.1], [-2.44, 5.47, 15.62], [-4.89, 0.0, 15.62], [-3.66, 6.39, 16.15], [-0.53, 0.91, 16.85], [-1.92, 4.56, 16.85], [-3.66, 2.74, 17.54], [-0.0, 1.82, 18.07], [-2.44, 3.65, 18.07], [-1.22, 2.74, 18.6], [-2.97, 4.56, 19.29], [-4.36, 0.91, 19.29], [-1.22, 6.39, 19.98], [-2.44, 5.47, 20.51], [-4.89, 0.0, 20.51], [-3.65, 6.4, 21.04], [-0.37, 0.96, 21.8], [-1.97, 4.47, 21.68], [-3.82, 2.7, 22.55], [-0.11, 1.91, 23.1], [-2.59, 3.67, 22.92], [-1.44, 2.73, 23.52], [-3.14, 4.78, 23.96], [-4.64, 0.86, 24.37], [-1.76, 6.83, 25.06], [-2.76, 5.58, 25.29], [-5.13, 0.3, 25.81], [-4.17, 6.19, 25.92], [-2.18, 4.5, 26.34], [-5.68, 0.76, 7.09], [-8.7, 2.74, 7.77], [-0.17, 1.63, 8.15], [-7.6, 3.28, 8.73], [-6.15, 2.75, 8.88], [-7.91, 4.59, 9.55], [-9.23, 1.02, 9.53], [-6.03, 6.36, 10.21], [-7.28, 5.53, 10.76], [-4.84, 0.05, 10.72], [-8.48, 6.47, 11.25], [-5.41, 0.91, 11.96], [-6.8, 4.55, 11.95], [-8.55, 2.74, 12.66], [-4.89, 1.82, 13.18], [-7.33, 3.65, 13.18], [-6.11, 2.74, 13.71], [-7.86, 4.56, 14.4], [-9.24, 0.91, 14.4], [-6.11, 6.39, 15.1], [-7.33, 5.47, 15.62], [0.0, 0.0, 15.62], [-8.55, 6.39, 16.15], [-5.41, 0.91, 16.85], [-6.8, 4.56, 16.85], [-8.55, 2.74, 17.54], [-4.89, 1.82, 18.07], [-7.33, 3.65, 18.07], [-6.11, 2.74, 18.6], [-7.86, 4.56, 19.29], [-9.24, 0.91, 19.29], [-6.11, 6.39, 19.98], [-7.33, 5.47, 20.51], [0.0, 0.0, 20.51], [-8.56, 6.36, 21.06], [-5.42, 0.81, 21.8], [-6.78, 4.35, 21.53], [-8.74, 3.03, 22.8], [-5.01, 1.73, 23.05], [-7.28, 3.71, 22.92], [-6.3, 2.58, 23.49], [-7.11, 5.0, 23.88], [-9.5, 1.09, 24.45], [-6.65, 6.89, 25.68], [-7.56, 5.58, 25.28], [-0.23, 7.27, 25.53], [-9.11, 5.95, 25.15], [-7.39, 4.4, 26.39], [-6.39, 2.59, 38.99], [-7.55, 3.69, 36.84], [-7.82, 2.13, 34.65], [-6.31, 2.57, 32.42], [-7.46, 3.65, 30.28], [-7.78, 2.07, 28.13], [-4.61, 4.58, 38.99], [-5.77, 5.68, 36.84], [-6.04, 4.13, 34.65], [-4.54, 4.57, 32.42], [-5.7, 5.66, 30.22], [-6.01, 4.03, 28.04], [-5.5, 7.24, 38.99], [-6.66, 1.04, 36.84], [-6.93, 6.78, 34.65], [-5.44, 7.23, 32.41], [-6.59, 1.03, 30.24], [-6.93, 6.84, 28.09], [-1.94, 3.92, 38.99], [-3.1, 5.02, 36.84], [-3.38, 3.46, 34.65], [-1.89, 3.9, 32.44], [-3.05, 5.0, 30.25], [-3.33, 3.47, 28.04], [-2.83, 6.57, 38.99], [-3.99, 0.37, 36.84], [-4.26, 6.12, 34.65], [-2.77, 6.56, 32.41], [-3.94, 0.37, 30.22], [-4.22, 6.09, 28.11], [-3.72, 1.93, 38.99], [-4.88, 3.03, 36.84], [-5.15, 1.47, 34.65], [-3.66, 1.91, 32.43], [-4.81, 3.01, 30.15], [-5.08, 1.43, 27.87], [-9.05, 3.25, 38.99], [-0.44, 4.35, 36.84], [-0.71, 2.8, 34.65], [-8.98, 3.26, 32.43], [-0.35, 4.35, 30.23], [-0.62, 2.73, 28.13], [-0.17, 5.91, 38.99], [-1.33, 7.01, 36.84], [-1.6, 5.45, 34.65], [-0.11, 5.9, 32.42], [-1.25, 6.97, 30.2], [-1.53, 5.4, 28.12], [-1.06, 1.26, 38.99], [-2.22, 2.36, 36.84], [-2.49, 0.81, 34.65], [-1.0, 1.26, 32.44], [-2.16, 2.35, 30.27], [-2.44, 0.84, 28.09], [-7.27, 5.24, 38.99], [-8.43, 6.34, 36.84], [-8.71, 4.79, 34.65], [-7.2, 5.22, 32.43], [-8.37, 6.34, 30.2], [-8.61, 4.71, 28.09], [-8.16, 0.6, 38.99], [-9.32, 1.7, 36.84], [-9.59, 0.14, 34.65], [-8.11, 0.58, 32.42], [-9.28, 1.67, 30.27], [-9.62, 0.19, 27.86]], "relaxed_positions_A": [[-0.8, 0.76, 7.09], [-3.82, 2.74, 7.77], [-5.05, 1.63, 8.15], [-2.72, 3.28, 8.73], [-1.26, 2.75, 8.88], [-3.02, 4.59, 9.55], [-4.34, 1.02, 9.53], [-1.14, 6.36, 10.21], [-2.4, 5.53, 10.76], [-9.73, 0.05, 10.72], [-3.59, 6.47, 11.25], [-0.53, 0.91, 11.96], [-1.92, 4.55, 11.95], [-3.66, 2.74, 12.66], [0.0, 1.82, 13.18], [-2.44, 3.65, 13.18], [-1.22, 2.74, 13.71], [-2.97, 4.56, 14.4], [-4.36, 0.91, 14.4], [-1.22, 6.39, 15.1], [-2.44, 5.47, 15.62], [-4.89, 0.0, 15.62], [-3.66, 6.39, 16.15], [-0.53, 0.91, 16.85], [-1.92, 4.56, 16.85], [-3.66, 2.74, 17.54], [0.0, 1.82, 18.07], [-2.44, 3.65, 18.07], [-1.22, 2.74, 18.6], [-2.97, 4.56, 19.29], [-4.36, 0.91, 19.29], [-1.22, 6.39, 19.98], [-2.44, 5.47, 20.51], [-4.89, 0.0, 20.51], [-3.65, 6.4, 21.03], [-0.37, 0.96, 21.79], [-1.97, 4.47, 21.67], [-3.85, 2.73, 22.54], [-0.11, 1.92, 23.11], [-2.6, 3.67, 22.93], [-1.46, 2.71, 23.51], [-3.13, 4.8, 23.96], [-4.65, 0.87, 24.36], [-1.74, 6.84, 25.04], [-2.75, 5.61, 25.29], [-5.13, 0.31, 25.82], [-4.17, 6.21, 25.91], [-2.16, 4.52, 26.34], [-5.68, 0.76, 7.09], [-8.7, 2.74, 7.77], [-0.17, 1.63, 8.15], [-7.6, 3.28, 8.73], [-6.15, 2.75, 8.88], [-7.91, 4.59, 9.55], [-9.23, 1.02, 9.53], [-6.03, 6.36, 10.21], [-7.28, 5.53, 10.76], [-4.84, 0.05, 10.72], [-8.48, 6.47, 11.25], [-5.41, 0.91, 11.96], [-6.8, 4.55, 11.95], [-8.55, 2.74, 12.66], [-4.89, 1.82, 13.18], [-7.33, 3.65, 13.18], [-6.11, 2.74, 13.71], [-7.86, 4.56, 14.4], [-9.24, 0.91, 14.4], [-6.11, 6.39, 15.1], [-7.33, 5.47, 15.62], [0.0, 0.0, 15.62], [-8.55, 6.39, 16.15], [-5.41, 0.91, 16.85], [-6.8, 4.56, 16.85], [-8.55, 2.74, 17.54], [-4.89, 1.82, 18.07], [-7.33, 3.65, 18.07], [-6.11, 2.74, 18.6], [-7.86, 4.56, 19.29], [-9.24, 0.91, 19.29], [-6.11, 6.39, 19.98], [-7.33, 5.47, 20.51], [0.0, 0.0, 20.51], [-8.56, 6.36, 21.05], [-5.42, 0.82, 21.79], [-6.79, 4.35, 21.54], [-8.76, 3.06, 22.79], [-5.02, 1.74, 23.05], [-7.29, 3.71, 22.92], [-6.33, 2.55, 23.47], [-7.06, 4.98, 23.89], [-9.48, 1.1, 24.44], [-6.65, 6.89, 25.69], [-7.55, 5.58, 25.28], [-0.21, 7.26, 25.52], [-9.1, 5.95, 25.08], [-7.4, 4.4, 26.4], [-6.41, 2.6, 38.95], [-7.57, 3.7, 36.81], [-7.84, 2.14, 34.62], [-6.32, 2.57, 32.41], [-7.48, 3.65, 30.26], [-7.78, 2.06, 28.12], [-4.63, 4.59, 38.95], [-5.79, 5.69, 36.81], [-6.06, 4.13, 34.62], [-4.56, 4.58, 32.42], [-5.72, 5.67, 30.2], [-6.01, 4.04, 28.05], [-5.52, 7.24, 38.95], [-6.68, 1.04, 36.81], [-6.95, 6.78, 34.62], [-5.45, 7.23, 32.41], [-6.6, 1.02, 30.23], [-6.93, 6.84, 28.09], [-1.97, 3.92, 38.95], [-3.13, 5.02, 36.81], [-3.4, 3.47, 34.62], [-1.9, 3.9, 32.43], [-3.05, 5.0, 30.24], [-3.33, 3.48, 28.06], [-2.85, 6.58, 38.95], [-4.01, 0.38, 36.81], [-4.28, 6.12, 34.62], [-2.78, 6.56, 32.41], [-3.95, 0.36, 30.21], [-4.21, 6.09, 28.1], [-3.74, 1.93, 38.95], [-4.9, 3.03, 36.81], [-5.17, 1.48, 34.62], [-3.67, 1.91, 32.42], [-4.83, 3.01, 30.16], [-5.07, 1.43, 27.87], [-9.07, 3.26, 38.95], [-0.46, 4.36, 36.81], [-0.73, 2.8, 34.62], [-8.99, 3.25, 32.42], [-0.36, 4.34, 30.21], [-0.63, 2.73, 28.13], [-0.19, 5.91, 38.95], [-1.35, 7.01, 36.81], [-1.62, 5.46, 34.62], [-0.12, 5.9, 32.41], [-1.28, 6.99, 30.19], [-1.53, 5.41, 28.12], [-1.08, 1.27, 38.95], [-2.24, 2.37, 36.81], [-2.51, 0.81, 34.62], [-1.01, 1.27, 32.43], [-2.18, 2.35, 30.26], [-2.43, 0.84, 28.09], [-7.3, 5.25, 38.95], [-8.46, 6.35, 36.81], [-8.73, 4.79, 34.62], [-7.22, 5.23, 32.42], [-8.4, 6.35, 30.19], [-8.62, 4.72, 28.1], [-8.18, 0.61, 38.95], [-9.34, 1.71, 36.81], [-9.61, 0.15, 34.62], [-8.12, 0.59, 32.41], [-9.28, 1.67, 30.25], [-9.63, 0.2, 27.84]], "largest_force_eV_per_A": 0.046}, "notes_on_the_results": {"warnings": ["The slab of SiO₂ carries a field, by which its levels are put 0.30 eV higher at the interface than in its middle. The values are less sure for that.", "Alone, the slab of SiO₂ has states deep in its gap, as a face that isn't fully reconstructed does. Its bare levels, the dipole and the work may therefore be far from a real surface's, and so may the line-up where the crystals hardly bond.", "Alone, the slab of SiO₂ has rearranged, moving an atom of O by 2.1 Å. Its bare levels are that slab's, and the work is measured against it.", "The method joins the film to the table's slab again only where under 0.5 J/m² of work is left, so this joined cell is the search's own, and may not be the lowest. A lower one would have a higher work, and could have another line-up and dipole.", "The comparison with measurements had each search's own bare slabs and joined cell, so it doesn't test a work that is found this way."]}, "run_times": ["structure search with the learned potential PET-MAD and D3 (162 atoms): 378 s on 16 vCPUs (Intel Xeon).", "r²SCAN+rVV10 potentials and edges of a bulk crystal in our DFT code (6 atoms): 6 s on 16 vCPUs (AMD EPYC).", "HSE06 band edges of a bulk crystal in our DFT code (6 atoms): 8 s on 16 vCPUs (AMD EPYC).", "r²SCAN+rVV10 relaxation of a slab in our DFT code, 3 runs (66 to 162 atoms): 92 to 392 s each on 16 vCPUs (Intel Xeon).", "r²SCAN+rVV10 single point of a slab in our DFT code (162 atoms): 373 s on 60 vCPUs (Intel Xeon).", "r²SCAN+rVV10 single point of a slab in our DFT code, 2 runs (66 to 96 atoms): 144 to 156 s each on 16 vCPUs (AMD EPYC, Intel Xeon).", "r²SCAN+rVV10 single point of the table's slab in our DFT code (96 atoms): 311 s on 16 vCPUs (Intel Xeon).", "HSE06 band edges of SiO₂, at listed points and over the zone, in our DFT code (6 atoms): 9 s on 16 vCPUs (AMD EPYC)."]}